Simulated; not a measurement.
{"material": "R-3m Ca₂AsI(10-11) on C2/c CaAl₄O₇(11-1)", "family": "junctions of semiconductors and insulators", "design": {"substrate": "CaAl4O7", "film": "Ca2AsI", "fit": 1}, "method": "One abrupt interface between two stoichiometric slabs in vacuum, at 0 K, with the film strained to the substrate. Indices are on the axes of each space group's standard setting. Each crystal was relaxed beforehand in r²SCAN+rVV10 in VASP. The learned potential PET-MAD ranked its faces and endings, and with D3 chose the arrangement, and but for magnetic metals and some other magnets set the film's thinning and inner displacements and each slab's far face, which DFT holds as they are. r²SCAN+rVV10 in our DFT code (PAW, 480 eV, dipole correction) relaxed up to 6 Å on each side of the interface, and the same atoms of each slab alone, for up to three pairs of endings. The values are those of the pair with the highest work of separation less the cost of its two cuts, which is the potential's less what the bare slabs gain in DFT. That pair's bare substrate is then looked up in a table, made once beforehand, of the slabs that this library's calculations relaxed for the same cut of that face. The lowest in the same cell and on the same k-mesh is taken, unless one on another mesh, or in a smaller cell that tiles this one, is clearly lower. Any with more paired anions is passed over. The table's slab is run as it stands, in this cell and on this k-mesh, and here it's 0.13 J/m² lower than the search's own. So the work of separation, the substrate's bare levels and the dipole are that slab's. The bare film is the search's own, and may not be its lowest. The field that carries the joined cell's band edges to the interface is still fitted with the search's own slab. Band edges are those of the unstrained bulk crystals in HSE06, plus any spin–orbit shift, lined up by the atoms' potentials in each slab's middle, and followed to the interface along any field there. The spin–orbit shifts of Ca₂AsI are from r²SCAN in VASP.", "check_against_measurements": {"summary": "The valence offsets were compared with published measurements on 103 pairs, whatever face was measured, and the conduction offsets on 40, many of them derived from measured gaps. They were 0.91 and 0.93 eV off (root mean square). Half of the valence offsets were within 0.38 eV, but 19 missed by over 1 eV, and the worst by 3.9 eV. Sorted afterwards, those with a face that is said to be made neutral by a partly filled plane, or with a warning of a field, did no better than predicting no change, and those with a gap of over 6 eV were about 1.2 eV off. The work and the dipole are unchecked. About a fifth of the library was added after this comparison: most of its magnets, ordered alloys and semimetals, every crystal of over 24 atoms, and those with Pr, Nd or a noble gas.", "properties": {"valence offset": {"bar": "missed, with a mean error in a change of 0.92 eV, against a bar of 0.35 and 1.76 for predicting no change", "least_change_taken_as_resolved": "0.95 eV"}, "conduction offset": {"bar": "missed, with a mean error in a change of 0.70 eV, against a bar of 0.35 and 1.42 for predicting no change", "least_change_taken_as_resolved": "0.95 eV"}}}, "known_limit": "Our DFT code often warns that a k-mesh, which is shifted off Γ, lacks the crystal's symmetry. For 107 bulk crystals with that warning, the HSE06 gaps were within 0.1 eV of VASP's. Its effect on the slabs is untested.", "warnings": ["Nothing tests how far the two crystals would react in time, or whether this interface could be grown. Other faces, endings or oxygen contents can give very different values."], "caution": "Some of these results are doubtful; see the notes after them.", "substrate": {"formula": "CaAl4O7", "space_group": "C2/c", "lattice_lengths_A": [12.825, 8.862, 5.441], "face": "(11-1)", "cells_in_the_ending": 1, "outer_planes_before_relaxing": "Al₂O₂, O₂ at 0.5 Å, Al₂O₂ at 1.3 Å, Al₂O₂ at 1.7 Å", "on_the_relaxed_bare_face": "each element's outermost atom lies at a depth of 0.0 Å for O, 0.7 Å for Al and 3.5 Å for Ca", "hse06_gap_eV": 5.88, "r2scan_rvv10_gap_without_spin_orbit_coupling_eV": 4.73, "spin_orbit_coupling_included": false, "bare_ionisation_energy_eV": 8.51, "bare_electron_affinity_eV": 2.63}, "film": {"formula": "Ca2AsI", "space_group": "R-3m", "lattice_lengths_A": [4.372, 4.372, 22.211], "face": "(10-11)", "cells_in_the_ending": 2, "outer_planes_before_relaxing": "I, Ca₂ at 0.9 Å, As₂ at 1.9 Å, Ca₂ at 2.9 Å", "on_the_relaxed_bare_face": "each element's outermost atom lies at a depth of 0.0 Å for I, 1.1 Å for Ca and 1.8 Å for As", "note": "The lattice lengths are the unstrained crystal's, and the bare levels the strained film's.", "hse06_gap_eV": 2.1, "r2scan_rvv10_gap_without_spin_orbit_coupling_eV": 1.8, "spin_orbit_coupling_included": true, "bare_ionisation_energy_eV": 4.29, "bare_electron_affinity_eV": 2.18}, "fit": "4 cells of Ca₂AsI(10-11) on 2 of CaAl₄O₇(11-1), with [01-1-1] along [1-10], in 128.7 Å² and 272 atoms; the film is strained by −0.4% and −1.7% in the plane and +0.6% along its normal", "values": {"valence_offset_eV": 3.13, "conduction_offset_eV": -0.64, "work_of_separation_J_per_m2": 1.1, "shortest_distance_across_A": 2.26, "interface_dipole_eV": -1.1, "alignment": "straddling (type I), with the lower conduction edge in Ca₂AsI and the higher valence edge in Ca₂AsI"}, "standard_errors": {}, "definitions": {"valence_offset_eV": "The film's valence edge less the substrate's.", "conduction_offset_eV": "The film's conduction edge less the substrate's.", "work_of_separation_J_per_m2": "The energy to part the interface into two relaxed slabs, with the film still strained.", "shortest_distance_across_A": "The shortest distance between an atom of the substrate and one of the film.", "interface_dipole_eV": "How far joining raises the film's levels against the substrate's, from where a common vacuum level puts them."}, "search": ["the learned potential PET-MAD, with D3's dispersion, relaxed 48 placings of 3 pairs of endings, and has a work of separation of 1.30 J/m² for this one, against its own bare slabs", "CaAl₄O₇ ends, before relaxing and in one cell of its face, in Al₂O₂, O₂ at 0.5 Å, Al₂O₂ at 1.3 Å, Al₂O₂ at 1.7 Å", "Ca₂AsI(10-11) is made neutral by a partly filled outer plane, and ends, before relaxing and in 2 cells of its face, in I, Ca₂ at 0.9 Å, As₂ at 1.9 Å, Ca₂ at 2.9 Å"], "other_endings": ["with CaAl₄O₇ ending in Ca, O at 0.7 Å, Al₂O₂ at 1.2 Å, O₂ at 1.5 Å, the search's own cells rank 0.36 J/m² behind in the same DFT, and that pair was taken no further", "with CaAl₄O₇ ending in CaO, CaO at 0.8 Å, Al₂O₂ at 1.4 Å, O₂ at 1.7 Å, the search's own cells rank 0.44 J/m² behind in the same DFT, and that pair was taken no further"], "bonding": "shortest distance across 2.26 Å (Ca–O, the film's atom first); contacts within 1.17 times their covalent radii and 0.7 Å of both atoms' shortest: Ca–O 6.2 per nm² at 2.26–2.67 Å, As–Al 1.6 per nm² at 2.35–2.46 Å, I–Al 2.3 per nm² at 2.65–2.73 Å", "structure": {"cell_A": [[7.794, 0.0, 0.0], [-2.946, 16.514, 0.0], [0.0, 0.0, 50.4]], "symbols": "O Ca Ca O O Al O Al O O Al O Al O O Al O Al O O Al O Al O O Ca Ca O O Al O Al O O Al O Al O O Al O Al O O Al O Al O O Ca Ca O O Al O Al O O Al O Al O O Al O Al O O Al O Al O O Ca Ca O O Al O Al O O Al O Al O O Al O Al O O Al O Al O O Ca Ca O O Al O Al O O Al O Al O O Al O Al O O Al O Al O O Ca Ca O O Al O Al O O Al O Al O O Al O Al O O Al O Al O O Ca Ca O O Al O Al O O Al O Al O O Al O Al O O Al O Al O O Ca Ca O O Al O Al O O Al O Al O O Al O Al O O Al O Al O I Ca Ca As As Ca Ca I I Ca Ca As As Ca Ca I I Ca Ca As As Ca Ca I I Ca Ca As As Ca Ca I I Ca Ca As As Ca Ca I I Ca Ca As As Ca Ca I I Ca Ca As As Ca Ca I I Ca Ca As As Ca Ca I I Ca Ca As As Ca Ca I I Ca Ca As As Ca Ca I", "substrate_atoms": 192, "positions_from_the_learned_potential_A": [[-0.78, 6.58, 6.62], [6.79, 4.4, 7.13], [0.95, 7.73, 7.23], [1.42, 4.25, 7.27], [5.96, 0.11, 7.38], [2.76, 3.06, 7.74], [4.48, 2.69, 7.51], [5.71, 7.16, 7.68], [1.88, 1.56, 7.86], [5.06, 5.54, 8.04], [5.45, 1.45, 8.36], [2.81, 4.0, 9.32], [1.43, 5.0, 8.88], [1.77, 6.69, 9.03], [-1.09, 7.83, 9.03], [0.73, 1.27, 9.15], [7.01, 2.26, 9.02], [4.33, 4.88, 9.43], [4.64, 0.85, 9.8], [-0.06, 4.8, 9.74], [2.77, 7.49, 10.24], [5.15, 3.73, 10.42], [6.85, 3.45, 10.39], [4.04, 6.27, 10.52], [1.45, 1.61, 10.72], [-0.33, 6.91, 10.99], [3.67, 2.21, 11.44], [1.84, 7.6, 11.72], [-0.52, 2.96, 12.05], [4.38, 5.56, 12.1], [6.12, 5.41, 12.27], [0.7, 1.67, 12.31], [3.33, 4.25, 12.53], [0.12, 0.06, 12.58], [6.93, 4.23, 13.27], [4.05, 6.86, 13.31], [2.54, 7.81, 13.32], [4.5, 1.22, 13.55], [1.72, 2.28, 13.59], [2.21, 3.95, 13.81], [0.7, 4.9, 13.82], [5.61, 7.52, 13.86], [6.1, 3.44, 14.56], [1.42, 7.51, 14.61], [5.52, 1.83, 14.83], [6.43, 6.34, 14.87], [0.37, 6.2, 15.03], [6.74, 0.54, 15.09], [2.89, 4.17, 15.41], [2.46, 1.31, 15.6], [5.04, 4.79, 16.13], [4.62, 1.93, 16.33], [0.76, 5.56, 16.65], [5.66, 8.16, 16.7], [-0.39, 8.02, 16.87], [1.98, 4.27, 16.91], [4.62, 6.85, 17.13], [1.4, 2.66, 17.18], [0.42, 6.84, 17.88], [6.81, 1.2, 17.91], [5.29, 2.15, 17.93], [5.79, 3.83, 18.15], [3.0, 4.88, 18.19], [3.5, 6.55, 18.41], [1.98, 7.5, 18.43], [0.57, 1.87, 18.46], [-0.39, 6.05, 19.18], [4.26, 1.77, 19.3], [6.84, 4.43, 19.43], [1.41, 0.72, 19.48], [3.13, 0.51, 19.74], [0.26, 3.15, 19.72], [4.24, 6.79, 19.99], [3.84, 3.92, 20.14], [6.43, 7.39, 20.77], [6.0, 4.58, 20.98], [2.05, 8.12, 21.19], [0.73, 2.6, 21.35], [2.49, 2.38, 21.38], [3.28, 6.85, 21.44], [7.51, 1.31, 21.86], [2.78, 5.24, 21.73], [3.22, 1.86, 22.85], [0.45, 3.87, 22.62], [6.74, 4.88, 22.55], [-0.41, 6.5, 22.7], [4.27, 7.53, 22.74], [6.32, 0.82, 22.99], [4.98, 1.95, 23.3], [1.98, 4.65, 23.16], [2.39, 0.65, 23.74], [5.52, 4.7, 23.79], [0.5, 7.09, 24.13], [2.97, 3.33, 23.92], [4.73, 3.34, 24.48], [1.91, 5.99, 24.28], [-2.26, 14.84, 6.62], [5.32, 12.66, 7.13], [-0.52, 15.98, 7.23], [-0.05, 12.5, 7.27], [4.48, 8.37, 7.38], [1.28, 11.32, 7.74], [3.01, 10.95, 7.51], [4.23, 15.41, 7.68], [0.41, 9.82, 7.86], [3.59, 13.8, 8.04], [3.98, 9.71, 8.36], [1.34, 12.25, 9.32], [-0.05, 13.25, 8.88], [0.3, 14.95, 9.03], [-2.57, 16.09, 9.03], [-0.74, 9.53, 9.15], [5.54, 10.51, 9.02], [2.86, 13.13, 9.43], [3.17, 9.11, 9.8], [-1.53, 13.06, 9.74], [1.3, 15.74, 10.24], [3.68, 11.98, 10.42], [5.37, 11.71, 10.39], [2.57, 14.52, 10.52], [-0.02, 9.87, 10.72], [-1.81, 15.17, 10.99], [2.2, 10.47, 11.44], [0.36, 15.86, 11.72], [-1.99, 11.21, 12.05], [2.9, 13.81, 12.1], [4.64, 13.67, 12.27], [-0.77, 9.93, 12.31], [1.86, 12.51, 12.53], [-1.35, 8.32, 12.58], [5.46, 12.49, 13.27], [2.58, 15.11, 13.31], [1.06, 16.06, 13.32], [3.03, 9.48, 13.55], [0.25, 10.53, 13.59], [0.74, 12.21, 13.81], [-0.78, 13.16, 13.82], [4.14, 15.78, 13.86], [4.63, 11.7, 14.56], [-0.06, 15.76, 14.61], [4.05, 10.09, 14.83], [4.96, 14.6, 14.87], [-1.1, 14.46, 15.03], [5.27, 8.8, 15.09], [1.42, 12.43, 15.41], [0.99, 9.57, 15.6], [3.57, 13.05, 16.13], [3.14, 10.19, 16.33], [-0.71, 13.82, 16.65], [4.19, 16.42, 16.7], [-1.87, 16.27, 16.87], [0.51, 12.53, 16.91], [3.15, 15.11, 17.13], [-0.07, 10.92, 17.18], [-1.05, 15.09, 17.88], [5.34, 9.46, 17.91], [3.82, 10.41, 17.93], [4.31, 12.08, 18.15], [1.53, 13.14, 18.19], [2.02, 14.81, 18.41], [0.51, 15.76, 18.43], [-0.9, 10.13, 18.46], [-1.9, 14.31, 19.15], [2.72, 10.09, 19.21], [5.33, 12.7, 19.43], [-0.1, 8.93, 19.48], [1.64, 8.81, 19.59], [-1.28, 11.37, 19.73], [2.71, 15.07, 19.96], [2.33, 12.14, 20.16], [4.75, 15.81, 20.55], [4.46, 12.74, 20.96], [0.38, 16.15, 21.38], [-0.83, 10.87, 21.36], [0.89, 10.6, 21.39], [1.84, 15.08, 21.45], [-1.69, 9.55, 22.14], [1.35, 13.45, 21.71], [1.74, 9.44, 22.34], [-1.05, 12.17, 22.59], [5.22, 13.21, 22.46], [-2.08, 14.88, 22.33], [2.89, 15.77, 22.59], [4.63, 9.19, 22.92], [3.29, 10.3, 22.62], [0.5, 12.95, 23.11], [1.03, 8.75, 23.74], [4.29, 12.78, 23.87], [-0.62, 15.65, 22.88], [1.39, 11.77, 24.05], [3.09, 11.58, 23.91], [-0.04, 14.38, 23.93], [2.97, 1.72, 43.78], [1.42, 4.28, 42.7], [0.26, 0.46, 42.73], [0.65, 6.9, 42.0], [6.99, 2.86, 41.88], [4.86, 1.17, 41.03], [6.2, 5.39, 40.9], [3.22, 3.95, 40.04], [-0.96, 16.31, 40.05], [1.48, 6.68, 39.19], [0.23, 2.55, 39.17], [5.85, 0.94, 38.19], [-0.73, 5.07, 38.19], [4.89, 3.47, 37.17], [6.1, 7.6, 37.17], [3.17, 6.19, 36.32], [1.95, 2.07, 36.32], [6.82, 0.66, 35.45], [0.23, 4.79, 35.45], [5.85, 3.18, 34.44], [-0.73, 7.31, 34.44], [4.88, 5.71, 33.42], [3.67, 1.58, 33.42], [0.74, 0.18, 32.56], [1.95, 4.3, 32.56], [6.81, 2.9, 31.7], [0.23, 7.03, 31.7], [5.87, 5.44, 30.56], [4.63, 1.35, 30.72], [-0.55, 16.2, 29.77], [3.67, 3.82, 29.57], [0.73, 2.49, 28.78], [2.06, 6.55, 28.88], [-0.89, 5.14, 27.75], [5.53, 0.93, 27.97], [-0.96, 7.46, 26.07], [4.61, 3.52, 26.83], [2.36, 1.61, 25.86], [4.32, 6.4, 24.8], [7.31, 0.36, 25.41], [5.39, 9.98, 43.78], [3.84, 12.53, 42.7], [2.68, 8.72, 42.73], [3.07, 15.16, 42.0], [1.62, 11.12, 41.88], [-0.51, 9.43, 41.03], [0.83, 13.65, 40.9], [-2.15, 12.21, 40.04], [4.41, 8.05, 40.05], [3.9, 14.94, 39.19], [2.65, 10.8, 39.17], [0.48, 9.2, 38.19], [1.69, 13.33, 38.19], [-0.48, 11.73, 37.17], [0.73, 15.86, 37.17], [-2.2, 14.45, 36.32], [4.38, 10.32, 36.32], [1.45, 8.92, 35.45], [2.66, 13.05, 35.45], [0.48, 11.44, 34.44], [1.69, 15.57, 34.44], [-0.49, 13.97, 33.42], [-1.7, 9.84, 33.42], [3.16, 8.43, 32.56], [4.37, 12.56, 32.56], [1.44, 11.16, 31.7], [2.66, 15.28, 31.7], [0.47, 13.67, 30.78], [-0.76, 9.51, 30.71], [4.82, 7.97, 29.8], [-1.7, 12.08, 29.65], [3.18, 10.66, 29.04], [4.36, 14.77, 28.89], [1.49, 13.42, 28.07], [0.37, 9.23, 28.05], [0.41, 15.88, 27.17], [-0.57, 11.72, 27.08], [-0.38, 10.25, 24.68], [-1.37, 14.13, 25.76], [4.12, 9.76, 25.57]], "relaxed_positions_A": [[-0.78, 6.58, 6.62], [6.79, 4.4, 7.13], [0.95, 7.73, 7.23], [1.42, 4.25, 7.27], [5.96, 0.11, 7.38], [2.76, 3.06, 7.74], [4.48, 2.69, 7.51], [5.71, 7.16, 7.68], [1.88, 1.56, 7.86], [5.06, 5.54, 8.04], [5.45, 1.45, 8.36], [2.81, 4.0, 9.32], [1.43, 5.0, 8.88], [1.77, 6.69, 9.03], [-1.09, 7.83, 9.03], [0.73, 1.27, 9.15], [7.01, 2.26, 9.02], [4.33, 4.88, 9.43], [4.64, 0.85, 9.8], [-0.06, 4.8, 9.74], [2.77, 7.49, 10.24], [5.15, 3.73, 10.42], [6.85, 3.45, 10.39], [4.04, 6.27, 10.52], [1.45, 1.61, 10.72], [-0.33, 6.91, 10.99], [3.67, 2.21, 11.44], [1.84, 7.6, 11.72], [-0.52, 2.96, 12.05], [4.38, 5.56, 12.1], [6.12, 5.41, 12.27], [0.7, 1.67, 12.31], [3.33, 4.25, 12.53], [0.12, 0.06, 12.58], [6.93, 4.23, 13.27], [4.05, 6.86, 13.31], [2.54, 7.81, 13.32], [4.5, 1.22, 13.55], [1.72, 2.28, 13.59], [2.21, 3.95, 13.81], [0.7, 4.9, 13.82], [5.61, 7.52, 13.86], [6.1, 3.44, 14.56], [1.42, 7.51, 14.61], [5.52, 1.83, 14.83], [6.43, 6.34, 14.87], [0.37, 6.2, 15.03], [6.74, 0.54, 15.09], [2.89, 4.17, 15.41], [2.46, 1.31, 15.6], [5.04, 4.79, 16.13], [4.62, 1.93, 16.33], [0.76, 5.56, 16.65], [5.66, 8.16, 16.7], [-0.39, 8.02, 16.87], [1.98, 4.27, 16.91], [4.62, 6.85, 17.13], [1.4, 2.66, 17.18], [0.42, 6.84, 17.88], [6.81, 1.2, 17.91], [5.29, 2.15, 17.93], [5.79, 3.83, 18.15], [3.0, 4.88, 18.19], [3.5, 6.55, 18.41], [1.98, 7.5, 18.43], [0.57, 1.87, 18.46], [-0.4, 6.04, 19.16], [4.25, 1.77, 19.28], [6.84, 4.43, 19.44], [1.4, 0.71, 19.47], [3.12, 0.51, 19.76], [0.27, 3.15, 19.71], [4.24, 6.79, 19.98], [3.84, 3.92, 20.17], [6.43, 7.39, 20.79], [6.0, 4.57, 20.98], [2.05, 8.12, 21.19], [0.73, 2.6, 21.36], [2.5, 2.36, 21.37], [3.28, 6.85, 21.45], [7.5, 1.32, 21.85], [2.78, 5.23, 21.73], [3.21, 1.87, 22.87], [0.45, 3.88, 22.61], [6.73, 4.88, 22.56], [-0.41, 6.5, 22.7], [4.28, 7.52, 22.73], [6.32, 0.82, 23.0], [4.97, 1.94, 23.31], [1.98, 4.67, 23.17], [2.37, 0.65, 23.74], [5.51, 4.7, 23.78], [0.49, 7.09, 24.14], [2.96, 3.34, 23.93], [4.73, 3.35, 24.49], [1.92, 6.02, 24.27], [-2.26, 14.84, 6.62], [5.32, 12.66, 7.13], [-0.52, 15.98, 7.23], [-0.05, 12.5, 7.27], [4.48, 8.37, 7.38], [1.28, 11.32, 7.74], [3.01, 10.95, 7.51], [4.23, 15.41, 7.68], [0.41, 9.82, 7.86], [3.59, 13.8, 8.04], [3.98, 9.71, 8.36], [1.34, 12.25, 9.32], [-0.05, 13.25, 8.88], [0.3, 14.95, 9.03], [-2.57, 16.09, 9.03], [-0.74, 9.53, 9.15], [5.54, 10.51, 9.02], [2.86, 13.13, 9.43], [3.17, 9.11, 9.8], [-1.53, 13.06, 9.74], [1.3, 15.74, 10.24], [3.68, 11.98, 10.42], [5.37, 11.71, 10.39], [2.57, 14.52, 10.52], [-0.02, 9.87, 10.72], [-1.81, 15.17, 10.99], [2.2, 10.47, 11.44], [0.36, 15.86, 11.72], [-1.99, 11.21, 12.05], [2.9, 13.81, 12.1], [4.64, 13.67, 12.27], [-0.77, 9.93, 12.31], [1.86, 12.51, 12.53], [-1.35, 8.32, 12.58], [5.46, 12.49, 13.27], [2.58, 15.11, 13.31], [1.06, 16.06, 13.32], [3.03, 9.48, 13.55], [0.25, 10.53, 13.59], [0.74, 12.21, 13.81], [-0.78, 13.16, 13.82], [4.14, 15.78, 13.86], [4.63, 11.7, 14.56], [-0.06, 15.76, 14.61], [4.05, 10.09, 14.83], [4.96, 14.6, 14.87], [-1.1, 14.46, 15.03], [5.27, 8.8, 15.09], [1.42, 12.43, 15.41], [0.99, 9.57, 15.6], [3.57, 13.05, 16.13], [3.14, 10.19, 16.33], [-0.71, 13.82, 16.65], [4.19, 16.42, 16.7], [-1.87, 16.27, 16.87], [0.51, 12.53, 16.91], [3.15, 15.11, 17.13], [-0.07, 10.92, 17.18], [-1.05, 15.09, 17.88], [5.34, 9.46, 17.91], [3.82, 10.41, 17.93], [4.31, 12.08, 18.15], [1.53, 13.14, 18.19], [2.02, 14.81, 18.41], [0.51, 15.76, 18.43], [-0.9, 10.13, 18.46], [-1.92, 14.31, 19.14], [2.7, 10.09, 19.19], [5.33, 12.7, 19.44], [-0.11, 8.91, 19.44], [1.63, 8.81, 19.6], [-1.27, 11.38, 19.71], [2.71, 15.05, 19.96], [2.33, 12.13, 20.18], [4.73, 15.82, 20.57], [4.46, 12.74, 20.96], [0.38, 16.13, 21.37], [-0.83, 10.87, 21.36], [0.88, 10.58, 21.36], [1.84, 15.07, 21.46], [-1.71, 9.53, 22.06], [1.36, 13.44, 21.73], [1.72, 9.44, 22.35], [-1.06, 12.17, 22.57], [5.22, 13.22, 22.47], [-2.07, 14.88, 22.32], [2.92, 15.78, 22.55], [4.64, 9.2, 22.89], [3.28, 10.29, 22.61], [0.49, 12.94, 23.13], [1.02, 8.75, 23.74], [4.28, 12.79, 23.87], [-0.63, 15.65, 22.89], [1.38, 11.74, 24.03], [3.09, 11.58, 23.89], [-0.05, 14.37, 23.94], [2.96, 1.74, 43.82], [1.41, 4.29, 42.74], [0.26, 0.48, 42.78], [0.64, 6.92, 42.04], [6.99, 2.87, 41.93], [4.85, 1.19, 41.08], [6.2, 5.41, 40.94], [3.21, 3.97, 40.08], [-0.97, 16.32, 40.1], [1.47, 6.7, 39.24], [0.22, 2.56, 39.21], [5.85, 0.96, 38.24], [-0.74, 5.09, 38.24], [4.88, 3.49, 37.22], [6.09, 7.61, 37.22], [3.16, 6.21, 36.36], [1.95, 2.08, 36.36], [6.81, 0.68, 35.5], [0.23, 4.81, 35.5], [5.84, 3.2, 34.48], [-0.74, 7.33, 34.48], [4.88, 5.73, 33.46], [3.67, 1.6, 33.46], [0.73, 0.19, 32.6], [1.95, 4.32, 32.6], [6.81, 2.92, 31.74], [0.23, 7.04, 31.74], [5.86, 5.45, 30.6], [4.62, 1.35, 30.74], [-0.53, 16.21, 29.78], [3.66, 3.83, 29.62], [0.73, 2.49, 28.79], [2.07, 6.57, 28.89], [-0.9, 5.14, 27.84], [5.53, 0.97, 28.01], [-0.92, 7.46, 26.11], [4.6, 3.54, 26.83], [2.36, 1.62, 25.88], [4.34, 6.39, 24.82], [7.3, 0.35, 25.42], [5.39, 9.99, 43.82], [3.84, 12.55, 42.74], [2.68, 8.74, 42.78], [3.07, 15.18, 42.04], [1.62, 11.13, 41.93], [-0.52, 9.44, 41.08], [0.83, 13.66, 40.94], [-2.16, 12.23, 40.08], [4.4, 8.07, 40.1], [3.9, 14.95, 39.24], [2.65, 10.82, 39.21], [0.48, 9.22, 38.24], [1.69, 13.35, 38.24], [-0.49, 11.74, 37.22], [0.72, 15.87, 37.22], [-2.21, 14.47, 36.36], [4.37, 10.34, 36.36], [1.44, 8.93, 35.5], [2.65, 13.06, 35.5], [0.47, 11.46, 34.48], [1.69, 15.59, 34.48], [-0.49, 13.98, 33.46], [-1.7, 9.85, 33.46], [3.16, 8.45, 32.6], [4.37, 12.58, 32.6], [1.44, 11.17, 31.74], [2.65, 15.3, 31.74], [0.47, 13.69, 30.8], [-0.77, 9.53, 30.74], [4.81, 7.99, 29.86], [-1.69, 12.09, 29.69], [3.18, 10.67, 29.04], [4.37, 14.78, 28.89], [1.49, 13.44, 28.12], [0.37, 9.25, 28.12], [0.45, 15.9, 27.15], [-0.57, 11.74, 27.1], [-0.34, 10.23, 24.76], [-1.33, 14.16, 25.82], [4.22, 9.77, 25.53]], "largest_force_eV_per_A": 0.043}, "notes_on_the_results": {"warnings": ["Ca₂AsI's bare levels, and so the dipole, are those of its partly filled plane, and may be far from a real surface's. So may the line-up, where the crystals hardly bond.", "The joined cell has rearranged, moving an atom of Al in CaAl₄O₇ by 1.3 Å and an atom of Ca in Ca₂AsI by 2.8 Å, and another search could end elsewhere.", "Alone, the slab of CaAl₄O₇ has rearranged, moving an atom of Al by 1.5 Å. Its bare levels are that slab's, and the work is measured against it.", "The method joins the film to the table's slab again only where under 0.5 J/m² of work is left, so this joined cell is the search's own, and may not be the lowest. A lower one would have a higher work, and could have another line-up and dipole.", "The comparison with measurements had each search's own bare slabs and joined cell, so it doesn't test a work that is found this way."]}, "run_times": ["structure search with the learned potential PET-MAD and D3 (272 atoms): 1,387 s on 16 vCPUs (AMD EPYC).", "r²SCAN+rVV10 potentials and edges of a bulk crystal in our DFT code, 2 runs (4 to 24 atoms): 5 to 8 s each on 16 vCPUs (AMD EPYC).", "HSE06 band edges of a bulk crystal in our DFT code, 2 runs (4 to 24 atoms): 9 to 12 s each on 16 vCPUs (AMD EPYC).", "r²SCAN+rVV10 relaxation of a slab in our DFT code, 7 runs (80 to 272 atoms): 67 to 1,537 s each on 16 vCPUs (AMD EPYC, Intel Xeon).", "r²SCAN+rVV10 single point of a slab in our DFT code, 7 runs (80 to 272 atoms): 109 to 682 s each on 16 vCPUs (AMD EPYC, Intel Xeon).", "r²SCAN+rVV10 single point of the table's slab in our DFT code (192 atoms): 89 s on 16 vCPUs (AMD EPYC).", "HSE06 band edges of CaAl₄O₇, at listed points and over the zone, in our DFT code (24 atoms): 15 s on 16 vCPUs (AMD EPYC).", "HSE06 band edges of Ca₂AsI, at listed points and over the zone, in our DFT code (4 atoms): 11 s on 16 vCPUs (Intel Xeon)."]}